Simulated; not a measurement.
{"material": "amorphous Si₈₀Y₁₅Ti₅ oxynitride with 38% N", "family": "silicate, aluminate and oxynitride glasses", "design": {"Al": 0, "Mg": 0, "Sr": 0, "La": 0, "Y": 15, "Sc": 0, "Ta": 0, "Ti": 5, "nitrogen": 38}, "nominal_atomic_percent": {"Si": 30.56, "Y": 5.73, "Ti": 1.91, "O": 38.31, "N": 23.48}, "method": "One small cell of this glass, which a learned potential quenched from the melt. r²SCAN in the DFT code relaxed the atoms without spin, in a cell whose volume the potential had set, and HSE06 was run on the result. A gap lies between a cell's highest filled and lowest empty levels at Γ, so tail and defect states count. The formation energy is from the elements' crystals and O₂ and N₂ molecules, with no correction. The quench is many orders of magnitude faster than any real melt's, and the glass has no hydrogen or pores, so a deposited film may be denser or lighter. This composition may crystallise, unmix or lose nitrogen when it is really melted.", "check_against_measurements": "None of these values has been checked against measurements.", "atoms_in_the_cell": {"N": 19, "O": 31, "Si": 25, "Ti": 1, "Y": 5}, "shows_crystalline_order": false, "formation_energy_ev_per_atom": -2.259, "r2scan_gap_ev": 3.584, "hse06_gap_ev": 4.743, "relaxation": {"converged": true, "steps": 9, "energy_change_ev": -0.147, "largest_force_left_ev_per_angstrom": 0.047}, "structure_from_the_learned_potential": {"cubic_cell_side_angstrom": 10.144, "positions_angstrom": {"N": [[8.021, 2.323, 9.594], [6.31, 0.038, 9.404], [4.318, 7.528, 3.82], [3.567, 4.966, 2.971], [5.47, 2.656, 8.426], [6.328, 4.414, 0.251], [7.516, 10.071, 1.418], [8.919, 4.856, 0.48], [1.169, 3.837, 1.812], [7.222, 6.468, 5.723], [7.553, 4.11, 7.077], [1.518, 6.237, 1.146], [3.118, 8.162, 9.64], [5.313, 5.399, 8.032], [8.793, 7.798, 0.615], [5.382, 2.849, 3.77], [6.253, 5.475, 3.373], [7.016, 1.265, 7.149], [4.718, 5.22, 5.647]], "O": [[0.669, 8.019, 8.759], [1.096, 4.688, 9.205], [1.194, 1.012, 1.758], [9.511, 0.091, 6.473], [8.921, 6.114, 3.611], [9.095, 9.981, 9.227], [5.801, 7.777, 0.675], [9.703, 7.52, 5.683], [2.336, 9.219, 3.181], [7.503, 3.049, 2.147], [3.635, 4.369, 9.783], [2.022, 2.318, 9.764], [2.604, 8.594, 5.774], [7.466, 8.072, 3.161], [7.714, 0.719, 4.562], [1.791, 1.158, 6.746], [8.4, 7.458, 8.143], [4.347, 0.096, 4.623], [4.799, 9.881, 1.671], [7.376, 8.932, 6.318], [9.895, 4.984, 5.791], [0.714, 0.887, 4.347], [1.305, 6.005, 3.909], [9.864, 9.209, 2.721], [3.461, 2.418, 1.859], [7.934, 3.655, 4.528], [2.752, 2.812, 4.357], [4.269, 0.364, 7.547], [9.713, 2.553, 6.183], [2.692, 6.363, 7.58], [2.968, 3.81, 7.418]], "Si": [[7.87, 0.641, 9.955], [9.329, 8.359, 9.289], [0.417, 1.198, 5.908], [8.788, 3.815, 5.868], [8.499, 8.721, 1.995], [0.42, 4.898, 0.634], [7.775, 3.625, 0.625], [10.08, 6.2, 4.746], [3.465, 8.848, 4.468], [7.397, 6.602, 3.926], [4.636, 5.889, 3.994], [6.746, 3.794, 3.422], [7.212, 2.718, 8.043], [0.978, 0.019, 3.033], [5.618, 0.925, 8.161], [8.256, 7.606, 6.481], [7.917, 0.294, 6.079], [2.382, 3.694, 8.975], [5.184, 4.134, 9.266], [3.799, 5.318, 7.107], [1.935, 2.378, 1.301], [5.992, 9.383, 0.71], [3.819, 3.253, 3.238], [6.277, 5.284, 6.567], [1.924, 5.268, 2.558]], "Ti": [[2.03, 6.82, 9.375]], "Y": [[2.385, 9.299, 7.714], [3.734, 1.934, 5.949], [7.232, 6.371, 9.93], [6.051, 0.725, 3.302], [3.618, 7.958, 1.623]]}}, "structure_relaxed_by_dft": {"cubic_cell_side_angstrom": 10.144, "positions_angstrom": {"N": [[7.989, 2.316, 9.627], [6.265, 0.028, 9.424], [4.28, 7.53, 3.849], [3.573, 4.972, 2.945], [5.469, 2.66, 8.423], [6.331, 4.419, 0.258], [7.509, 10.044, 1.41], [8.921, 4.843, 0.502], [1.201, 3.839, 1.78], [7.242, 6.448, 5.722], [7.552, 4.108, 7.1], [1.53, 6.256, 1.133], [3.123, 8.121, 9.635], [5.316, 5.406, 8.036], [8.81, 7.796, 0.6], [5.361, 2.852, 3.793], [6.245, 5.478, 3.375], [7.033, 1.251, 7.182], [4.718, 5.218, 5.651]], "O": [[0.671, 8.134, 8.719], [1.093, 4.673, 9.208], [1.209, 0.987, 1.726], [9.534, 0.091, 6.444], [8.921, 6.054, 3.599], [9.039, 9.987, 9.192], [5.799, 7.742, 0.681], [9.699, 7.508, 5.643], [2.343, 9.228, 3.208], [7.491, 3.037, 2.168], [3.642, 4.379, 9.794], [2.046, 2.315, 9.758], [2.611, 8.631, 5.813], [7.49, 8.044, 3.155], [7.683, 0.709, 4.592], [1.799, 1.186, 6.7], [8.437, 7.432, 8.136], [4.354, 0.113, 4.625], [4.795, 9.836, 1.686], [7.401, 8.917, 6.344], [9.905, 4.985, 5.797], [0.696, 0.92, 4.312], [1.309, 5.995, 3.904], [9.883, 9.192, 2.71], [3.469, 2.393, 1.865], [7.909, 3.681, 4.549], [2.737, 2.843, 4.353], [4.26, 0.381, 7.535], [9.68, 2.542, 6.182], [2.684, 6.372, 7.575], [2.986, 3.808, 7.432]], "Si": [[7.828, 0.631, 9.954], [9.322, 8.381, 9.276], [0.416, 1.213, 5.875], [8.783, 3.834, 5.878], [8.511, 8.71, 1.99], [0.425, 4.902, 0.623], [7.766, 3.624, 0.648], [10.079, 6.18, 4.728], [3.464, 8.87, 4.498], [7.412, 6.579, 3.929], [4.623, 5.896, 3.997], [6.731, 3.792, 3.436], [7.205, 2.714, 8.067], [0.989, 0.018, 3.022], [5.61, 0.923, 8.167], [8.279, 7.585, 6.483], [7.93, 0.281, 6.096], [2.389, 3.711, 8.984], [5.186, 4.138, 9.272], [3.798, 5.343, 7.118], [1.95, 2.365, 1.293], [5.987, 9.347, 0.719], [3.806, 3.257, 3.225], [6.275, 5.27, 6.57], [1.928, 5.272, 2.539]], "Ti": [[1.984, 6.862, 9.365]], "Y": [[2.399, 9.355, 7.733], [3.785, 2.0, 5.93], [7.252, 6.359, 9.897], [6.042, 0.723, 3.296], [3.624, 7.938, 1.637]]}}, "run_times": ["a learned potential's quench at 7 K/ps in LAMMPS, 4 melts to a run, 4 runs (398 to 403 atoms): 3,973 to 6,467 s each on 4 vCPUs (AMD EPYC).", "a learned potential's quench of 6 small cells in LAMMPS (81 atoms): 376 s on 4 vCPUs (AMD EPYC).", "r²SCAN relaxation, 6 runs (76 to 81 atoms): 21 to 62 s each on 16 vCPUs (AMD EPYC, Intel Xeon).", "r²SCAN single point, 6 runs (76 to 81 atoms): 6 to 11 s each on 16 vCPUs (AMD EPYC, Intel Xeon).", "HSE06 single point, 6 runs (76 to 81 atoms): 12 to 38 s each on 16 vCPUs (AMD EPYC, Intel Xeon)."]}